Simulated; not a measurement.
{"formula": "GdSbAt6", "space_group": "C2", "property": "relaxed structure and formation energy", "method": {"name": "r²SCAN+rVV10", "program": "our DFT code", "known_error": "On layered crystals in our tests, it missed measured formation enthalpies by 0.08 eV per atom and volumes by 1.9% on average."}, "notes": ["DFT took every step of the relaxation. No distortion of lower symmetry was looked for, except any that an order of spins or orbitals brings, so the crystal may be unstable against one.", "The values with spin–orbit coupling rest on a further run, with no atom moved and the spins started along c. All the others leave it out. In our tests on six compounds, our DFT code and VASP differed by 0.01 eV per atom on average in the coupling's effect on the formation energy.", "The hull is built from a list of measured and predicted phases of these elements, in the same method. Most of those were relaxed by a learned potential and then loosely by DFT, which in a few left the potential's cell as it was.", "A label such as At1 counts that element's sites, in the structure's order.", "Our list of phases has no other structure of this formula, so none was compared.", "Nearly all the compounds of At from which the hull is built are copies of like elements' compounds, so a missing competing phase is likelier than usual.", "Spin–orbit coupling, left out unless a result names it, is strong in At. In our r²SCAN tests it raised four astatides' formation energies by 0.2 eV per At atom, lowered KAtF₄'s by as much, and narrowed the astatides' gaps by up to 0.9 eV.", "Astatine has no stable isotope, so this crystal is radioactive.", "The gap in r²SCAN+rVV10 is typically 20 to 30% too narrow, by our tests.", "With spin–orbit coupling a gap in r²SCAN+rVV10 is usually too narrow, so it needn't be nearer the real one than the gap without.", "r²SCAN+rVV10 can choose the wrong magnetic order, or give one to a crystal that really has none."], "caution": "Some of these results are doubtful; see the notes after them.", "structure": {"cell": {"a": 7.66, "b": 13.257, "c": 7.553, "beta": 109.57}, "sites": [["Gd", "2a", 0, 0, 0], ["Sb", "2a", 0, 0.666, 0], ["At", "4c", 0.2482, 0.8325, 0.26], ["At", "4c", 0.2469, 0.6667, 0.7454], ["At", "4c", 0.2507, 0.0014, 0.7442]], "relaxed_in": "r²SCAN+rVV10", "before_relaxation": {"source": "a guess, made by putting other elements into another crystal's structure, with its cell estimated from like compounds, by learned potentials and a fit to DFT's volumes", "space_group": "C2", "cell": {"a": 7.747, "b": 13.384, "c": 7.99, "beta": 108.46}, "sites": [["Gd", "2a", 0, 0, 0], ["Sb", "2a", 0, 0.6672, 0], ["At", "4c", 0.2274, 0.8317, 0.2368], ["At", "4c", 0.2442, 0.6585, 0.7622], ["At", "4c", 0.2475, 0.0108, 0.7617]]}}, "values": {"formation_energy_eV_per_atom": -0.761, "energy_above_hull_meV_per_atom": 7, "band_gap_eV": 1.97, "gap_is_direct": false, "least_direct_gap_eV": 2.04, "density_g_per_cm3": 7.07, "volume_Å3_per_atom": 45.17, "magnetic_order": "ferromagnetic", "kind_of_order_is_decided_in_this_method": false, "net_moment_μB_per_formula_unit": 7.0, "formation_energy_with_spin_orbit_eV_per_atom": -0.651, "band_gap_with_spin_orbit_eV": 1.36, "dimensions_of_bonding": 2, "is_polar": true, "nearest_neighbours_Å": {"Sb–At": 3.11, "Gd–At": 3.14}, "neighbours": {"Gd": "6 At (2 at 3.14 and 4 at 3.15 Å) [GdAt₆ octahedron]", "Sb": "6 At (2 at 3.11, 2 at 3.12 and 2 at 3.14 Å) [SbAt₆ octahedron]", "At1": "1 Sb at 3.14 Å and 1 Gd at 3.15 Å", "At2": "1 Sb at 3.12 Å and 1 Gd at 3.14 Å", "At3": "1 Sb at 3.11 Å and 1 Gd at 3.15 Å"}, "lowest_mixture_of_other_formulas": [{"formula": "SbAt3", "space_group": "R-3", "share_of_atoms": 0.5, "formation_energy_eV_per_atom": -0.224, "structure_is_by_analogy": true}, {"formula": "GdAt3", "space_group": "R-3", "share_of_atoms": 0.5, "formation_energy_eV_per_atom": -1.312, "structure_is_by_analogy": true}], "energy_above_that_mixture_meV_per_atom": 7}, "notes_on_the_results": {"notes": ["Another state ties with parallel spins, which are shown by convention.", "The strongest bonds, judged by their lengths, form layers, and the shortest contact between those is At–At at 4.28 Å.", "The formation energy is relative to ferromagnetic hcp Gd, rhombohedral Sb and solid At₂ (a calculated form, as the solid has never been made).", "The relaxed crystal is itself among the listed phases, one built by analogy with a form of GdSbI₆.", "The magnetic order is undecided, since the lowest states are too close to rank with confidence. The spins lie 7.6 Å or more apart and hardly couple, so they would be paramagnetic at all but the lowest temperatures.", "The band gap runs from the top of the valence bands at a point near k = (0.21, 0.28, 0.18) in the majority spin to the bottom of the conduction bands at the zone-boundary point k = (0.5, 0.5, −0.5) in the other. The least direct gap within one spin lies at a point near k = (0.24, 0.14, 0.21). Here k is in the reciprocal axes of the conventional cell."]}, "run_times": {"relaxation_and_ground_state": ["Our DFT code, r²SCAN+rVV10 single point, 9 runs (spin-polarised): from 71 s (8 atoms, 3×3×3 k-mesh, light settings) to 3.6 min (8 atoms, 3×3×3 k-mesh) on 4 vCPUs (Intel Xeon), summing to 18 min.", "Our DFT code, r²SCAN+rVV10 single point, 2 runs (16 atoms, 18 k-points, spin-polarised, light settings): 44 s each on 16 vCPUs (Intel Xeon).", "Our DFT code, r²SCAN+rVV10 relaxation, unconverged (8 atoms, 3×3×3 k-mesh, spin-polarised, 31 steps): 6.3 min on 16 vCPUs (AMD EPYC).", "Our DFT code, r²SCAN+rVV10 relaxation, 4 runs (spin-polarised): from 73 s (8 atoms, 3×3×3 k-mesh, 2 steps) to 15 min (8 atoms, 150 k-points, 13 steps) on 16 vCPUs (Intel Xeon), summing to 32 min.", "Our DFT code, r²SCAN+rVV10 single point with band energies, 5 runs (8 atoms, spin-polarised): from 72 s (3×3×3 k-mesh, bands at 17 k-points) to 3.2 min (150 k-points, bands at 25 k-points) on 16 vCPUs (Intel Xeon), summing to 12 min.", "Our DFT code, r²SCAN+rVV10+SOC single point with band energies, 2 runs (8 atoms, 3×3×3 k-mesh): 8.0 min (bands at 17 k-points) and 30 min (with a search for the band edges over many further k-points) on 16 vCPUs (Intel Xeon).", "Together these used 25 vCPU-hours."]}}